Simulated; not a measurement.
{"formula": "YNi4Cu", "space_group": "P-6m2", "property": "orbital make-up of the electronic states", "method": {"name": "r²SCAN, with Löwdin's projections of the states", "program": "our DFT code", "known_error": "In our tests on 61 crystals, our DFT code and VASP agreed within 0.05 eV on a centre and 1 point on a share nine times in ten, but another choice of orbitals often changes a share by 10 to 60% of itself, and typically moves a centre by 0.1 eV, or by 0.3 for an early metal's d and 0.7 for a metal's p."}, "notes": ["Our DFT code projects the states on free atoms' orbitals, made orthogonal by Löwdin's method, and our own script averages over energy, so counts and shares are approximate.", "A shell's centre is the mean energy of the middle 80% of its filled states, over all its element's atoms, and its marks are the means around their 10% and 90% points. Its count includes its share of the bonds, so a formally empty shell has one too.", "Energies are from the Fermi level, and states are counted down to −12 eV, or −17 for Y 4d. A shell may have gaps between its marks, so its centre is a mean and needn't be a level. Weight in a distant band can pull a mark far out, and the centre too.", "Densities of states are of both spins, and are converged to about 5%, except beside narrow peaks and in dips. Those at the Fermi level are averaged over about 0.1 eV, so beside a steep edge they take in its tail.", "The rest of the states lies in shells that aren't named, such as most elements' outer s, or in no orbital, as between the atoms. Most metals' empty p shells aren't projected on, so their neighbours' counts and shares take in part of that weight.", "The d shell of Y is wide enough to take in part of the neighbours' states, so its weight in the filled states and at the Fermi level can be too high."], "caution": "The crystal's structure or ground state is in some doubt; see the notes after the results.", "values": {"filled_shells": {"Y 4d": {"electrons_per_atom": 2.3, "centre_eV": -2.9, "lower_mark_eV": -5.3, "upper_mark_eV": -0.9}, "Ni 3d": {"electrons_per_atom": 8.9, "centre_eV": -1.93, "lower_mark_eV": -3.7, "upper_mark_eV": -0.6}, "Cu 3d": {"electrons_per_atom": 9.7, "centre_eV": -3.42, "lower_mark_eV": -4.3, "upper_mark_eV": -1.7}}, "states_at_the_fermi_level_per_eV_per_atom": 0.8, "mean_states_per_eV_per_atom_in_ranges_from_the_fermi_level": {"−1.5 to 0 eV": 1.76, "−0.3 to 0 eV": 0.72, "0 to 0.3 eV": 0.84, "0 to 1.5 eV": 0.57}, "shares_at_the_fermi_level_percent": {"Ni 3d": 77, "Y 4d": 6, "Cu 3d": 3, "the rest": 14}, "states_at_the_fermi_level_per_eV_per_atom_of_its_element": {"Y 4d": 0.3, "Ni 3d": 0.93, "Cu 3d": 0.13}}, "structure": {"cell": {"a": 4.875, "c": 3.919}, "sites": [["Y", "1a", 0, 0, 0], ["Ni", "1c", "1/3", "2/3", 0], ["Ni", "3k", 0.4994, 0.5006, 0.5], ["Cu", "1e", "2/3", "1/3", 0]], "relaxed_in": "r²SCAN", "starting_structure": "a guess, made by putting other elements into another crystal's structure, and relaxing or resizing it with learned potentials"}, "ground_state": {"method": "r²SCAN", "program": "our DFT code", "energy_above_hull_meV_per_atom": 2, "magnetic_order": "ferromagnetic"}, "notes_on_the_results": {"notes": ["Within 1.5 eV of the Fermi level the density of states, per eV and atom and averaged over about 0.1 eV, is highest (2.92) at −1.15 eV. Within 1.5 eV of the Fermi level it is lowest (0.41) at +0.70 eV.", "The remaining notes are on the crystal's structure and ground state.", "DFT often gives a metal weak moments that the real one lacks, so this one's may not be real."]}, "run_times": {"this_property": ["Our DFT code, r²SCAN single point with density of states (6 atoms, 9×9×9 k-mesh, 4,352-point k-mesh for the density of states, spin-polarised): 38 s on 16 vCPUs (AMD EPYC)."]}}